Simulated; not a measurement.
{"formula": "LaSi3", "space_group": "Cmcm", "property": "plasma frequency and Fermi velocity", "method": {"name": "r²SCAN", "program": "The DFT code and BoltzTraP2 26.3.1", "known_error": "In our tests on 28 metals, its plasma frequencies missed the measured ones by 13% in the median and were mostly too high, most of all in the magnets Fe and FeSn, at 1.7 and 2.6 times the measured."}, "notes": ["BoltzTraP2 interpolated the bands from 3938 irreducible k-points. The sums over the Fermi surface are at 300 K, without spin–orbit coupling. The plasma frequency is Drude's, unscreened. All electrons are taken to have one mean free path λ, which isn't calculated. Correlations that make electrons heavier are left out."], "caution": "The crystal's structure or ground state is in some doubt; see the notes after the results.", "values": {"plasma_frequency_eV": 4.88, "rms_fermi_velocity_1e5_m_per_s": 7.44, "resistivity_times_mean_free_path_1e-16_ohm_m2": 16.8, "lowest_plasma_frequency_eV": 1.82, "highest_plasma_frequency_eV": 6.1, "resistivity_times_mean_free_path_along_best_axis_1e-16_ohm_m2": 11.6, "resistivity_times_mean_free_path_along_worst_axis_1e-16_ohm_m2": 76.0}, "structure": {"cell": {"a": 3.921, "b": 22.791, "c": 3.847}, "sites": [["La", "4c", 0, 0.09, 0.25], ["Si", "4c", 0, 0.4713, 0.25], ["Si", "4c", 0, 0.6975, 0.25], ["Si", "4c", 0, 0.8003, 0.25]], "relaxed_in": "r²SCAN", "starting_structure": "a guess, made by putting other elements into a known structure and scaling its cell"}, "ground_state": {"method": "r²SCAN", "program": "dft", "energy_above_hull_meV_per_atom": 221, "magnetic_order": "none"}, "notes_on_the_results": {"notes": ["The plasma frequency is 6.10 eV along c, 5.56 along a and 1.82 along b, with a root mean square of 4.88. On their own k-mesh, these sums have 0.35 states per eV and atom at the Fermi level.", "The resistivity times λ is 11.6 × 10⁻¹⁶ Ω m² along c, 12.6 along a and 76.0 along b, with a harmonic mean of 16.8.", "The remaining notes are on the crystal's structure and ground state.", "The crystal's relaxation moved far from the starting structure.", "Another structure of this formula, one built by analogy with a form of PmSi₃, in space group P6_3/mmc, lies 78 meV per atom below the crystal."]}, "run_times": {"this_property": ["r²SCAN single point with band energies (8 atoms, 256 k-points, bands at 91 k-points): 20 s on 4 vCPUs (AMD EPYC).", "r²SCAN single point with band energies, 9 runs (8 atoms, 256 k-points): from 10 s (bands at 212 k-points) to 26 s (bands at 1,969 k-points) on 16 vCPUs (AMD EPYC), summing to 2.3 min.", "BoltzTraP2, band interpolation and Boltzmann transport, 4 runs (8 atoms, 5 bands): from 4 s (91 irreducible k-points) to 14 s (1,395 irreducible k-points) on 4 vCPUs (AMD EPYC), summing to 28 s.", "BoltzTraP2, band interpolation and Boltzmann transport (8 atoms, 5 bands, 3,938 irreducible k-points): 46 s on 32 vCPUs (AMD EPYC).", "Together these used 64 vCPU-minutes."]}}